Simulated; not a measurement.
{"formula": "EuScIn6", "space_group": "P4/mmm", "property": "Bader charges", "method": {"name": "r²SCAN, with Bader's analysis of the density", "program": "our DFT code", "known_error": "In our tests on over 100 crystals, our DFT code's and VASP's mean charges of an element differed by 0.01 e in the median, and by about 0.3 e at most, in perchlorates, where our DFT code's match a calculation with all the electrons."}, "notes": ["Sites are numbered by element in the order of the structure's list, and are given only where an element's atoms differ by 0.05 e or more.", "A Bader charge is not an oxidation state: in a salt it's usually smaller, and in an alloy it also counts how the atoms share the space.", "Our own script averages the atoms' charges, and gives any maximum of the density on a bond between two like atoms of a non-metal or metalloid to those atoms.", "Electrons between the atoms, as in an electride, count as an atom's unless the density has a maximum there.", "The remaining notes are on the crystal's structure and ground state.", "r²SCAN puts Eu's filled 4f levels too high, which narrows the gap of a compound of divalent Eu or closes it, and its volume can be 5% too small.", "r²SCAN can choose the wrong magnetic order in a metal."], "structure": {"cell": {"a": 4.6, "c": 9.161}, "sites": [["Eu", "1a", 0, 0, 0], ["Sc", "1b", 0, 0, 0.5], ["In", "1c", 0.5, 0.5, 0], ["In", "1d", 0.5, 0.5, 0.5], ["In", "4i", 0, 0.5, 0.2606]], "relaxed_in": "r²SCAN", "starting_structure": "a guess, made by putting other elements into another crystal's structure, and relaxing or resizing it with learned potentials"}, "values": {"mean_charges_e": {"Eu": 1.12, "Sc": 1.38, "In": -0.42}, "charges_of_unlike_sites_e": {"In1": -0.35, "In2": -0.43, "In3": -0.43}, "mean_basin_volumes_Å3": {"Eu": 20.1, "Sc": 13.6, "In": 26.7}}, "ground_state": {"method": "r²SCAN", "program": "our DFT code", "energy_above_hull_meV_per_atom": 0, "magnetic_order": "antiferromagnetic"}, "run_times": {"this_property": ["Our DFT code, r²SCAN single point with Bader charges (16 atoms, 243 k-points, spin-polarised): 36 s on 16 vCPUs (Intel Xeon)."]}}